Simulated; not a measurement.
{"material": "amorphous Ge₂₁S₅₆.₉Se₂₂.₁", "family": "chalcogenide glasses", "design": {"Ge": 21, "As": 0, "Sb": 0, "Si": 0, "Ga": 0, "chalcogens": {"S": 72, "Se": 28}}, "nominal_atomic_percent": {"Ge": 21, "S": 56.88, "Se": 22.12}, "method": "One small cell of this glass, which a learned potential quenched from the melt. r²SCAN-D3 in the DFT code relaxed the atoms without spin, in a cell whose volume the potential had set, and HSE06 was run on the result. A gap lies between a cell's highest filled and lowest empty levels at Γ. The gap without tail states leaves about four orbitals per hundred atoms out of each band. The formation energy is from the elements' crystals, with no correction. The quench is many orders of magnitude faster than any real melt's, and the glass has no hydrogen or pores, so a deposited film may be denser or lighter. This composition may crystallise or unmix when it is really melted. In tests r²SCAN-D3 lowered the potential's resting cells by 20 to 75 meV/atom, so the potential's structures are approximate.", "check_against_measurements": "None of these values has been checked against measurements.", "atoms_in_the_cell": {"Ge": 17, "S": 46, "Se": 18}, "shows_crystalline_order": false, "formation_energy_ev_per_atom": -0.137, "r2scan_gap_ev": 1.527, "r2scan_gap_without_tail_states_ev": 2.192, "hse06_gap_ev": 2.246, "hse06_gap_without_tail_states_ev": 2.925, "relaxation": {"converged": true, "steps": 17, "energy_change_ev": -2.622, "largest_force_left_ev_per_angstrom": 0.05}, "structure_from_the_learned_potential": {"cubic_cell_side_angstrom": 13.597, "positions_angstrom": {"Ge": [[13.582, 11.164, 2.936], [3.14, 6.624, 12.283], [12.154, 8.239, 3.842], [5.657, 6.25, 1.074], [8.531, 1.442, 5.418], [9.631, 1.634, 8.606], [9.103, 9.488, 9.181], [3.405, 7.556, 9.501], [5.44, 2.487, 5.81], [4.41, 8.037, 6.837], [12.156, 5.897, 1.324], [2.653, 2.64, 7.696], [5.127, 7.155, 4.174], [11.912, 0.869, 11.047], [8.979, 12.771, 9.988], [10.301, 7.755, 6.675], [1.624, 0.85, 9.794]], "S": [[13.525, 10.577, 13.101], [7.628, 11.001, 9.907], [2.542, 7.018, 7.529], [12.472, 7.429, 7.151], [9.833, 13.375, 4.683], [8.055, 7.485, 9.232], [7.978, 2.669, 3.626], [6.799, 7.248, 2.724], [4.341, 7.808, 0.158], [13.353, 13.242, 9.856], [6.505, 3.085, 13.488], [4.715, 3.496, 7.672], [2.013, 8.187, 11.107], [1.838, 9.951, 2.531], [12.963, 1.097, 6.452], [5.078, 0.922, 2.764], [10.984, 9.494, 10.416], [10.023, 7.233, 12.75], [4.198, 9.08, 4.887], [10.185, 7.007, 1.179], [13.529, 13.05, 1.714], [9.665, 9.863, 7.067], [9.393, 2.944, 6.844], [9.172, 6.301, 7.96], [6.643, 0.655, 6.311], [3.439, 5.823, 3.454], [7.065, 11.457, 2.596], [11.206, 2.621, 9.84], [4.534, 2.917, 12.907], [0.571, 12.472, 13.443], [13.098, 3.132, 6.292], [13.483, 6.685, 2.935], [11.726, 3.744, 1.884], [10.154, 13.108, 8.106], [5.875, 6.503, 6.179], [11.098, 2.957, 0.108], [4.324, 4.689, 1.98], [6.721, 3.958, 4.633], [5.87, 10.593, 1.206], [2.878, 0.261, 11.564], [0.118, 11.945, 5.033], [2.66, 0.416, 7.85], [0.12, 0.399, 4.643], [4.343, 5.828, 10.559], [11.733, 9.988, 2.534], [1.479, 3.077, 9.554]], "Se": [[3.545, 13.338, 1.735], [10.355, 12.87, 11.926], [12.915, 1.973, 12.909], [13.273, 9.009, 5.825], [4.851, 12.231, 0.088], [9.76, 0.221, 2.517], [7.088, 5.18, 13.115], [10.032, 7.31, 4.379], [4.964, 9.2, 8.799], [1.686, 5.057, 13.335], [7.73, 1.202, 9.959], [1.607, 3.551, 5.759], [8.955, 11.867, 1.471], [10.071, 9.432, 12.436], [1.487, 9.285, 0.451], [3.725, 1.829, 4.3], [4.716, 1.445, 11.222], [13.195, 6.014, 12.789]]}}, "structure_relaxed_by_dft": {"cubic_cell_side_angstrom": 13.597, "positions_angstrom": {"Ge": [[13.185, 11.002, 2.921], [2.923, 6.696, 12.263], [12.198, 7.78, 4.14], [5.426, 6.366, 1.084], [8.622, 1.89, 4.983], [9.789, 1.683, 8.288], [9.385, 9.405, 9.454], [3.451, 7.584, 9.524], [5.435, 2.626, 5.62], [4.571, 8.415, 6.886], [12.131, 5.721, 1.179], [2.699, 2.756, 7.69], [5.249, 7.588, 4.214], [12.064, 0.928, 10.823], [9.121, 12.879, 9.761], [10.749, 7.416, 7.199], [1.784, 0.791, 9.653]], "S": [[0.499, 10.683, 12.61], [7.903, 11.026, 9.854], [2.882, 7.041, 7.463], [12.921, 6.959, 7.478], [10.158, 0.685, 3.925], [8.156, 7.529, 9.372], [7.91, 3.421, 3.525], [6.719, 7.477, 2.554], [4.152, 7.913, 0.094], [13.509, 13.194, 9.767], [5.776, 3.107, 0.371], [4.783, 3.551, 7.552], [1.808, 8.105, 10.938], [1.424, 9.888, 2.268], [13.009, 1.125, 6.092], [4.861, 0.992, 2.673], [11.094, 9.26, 10.895], [9.459, 7.125, 13.068], [4.173, 9.45, 4.945], [10.052, 6.581, 1.344], [12.46, 12.403, 1.31], [10.297, 9.588, 7.428], [9.669, 3.073, 6.582], [9.712, 6.274, 8.85], [6.807, 0.858, 5.771], [3.444, 6.42, 3.559], [6.888, 11.179, 2.913], [11.345, 2.64, 9.581], [4.142, 2.882, 12.794], [0.619, 12.281, 0.187], [13.068, 3.106, 5.97], [13.455, 6.471, 2.817], [12.017, 3.52, 1.725], [10.323, 13.139, 7.883], [6.298, 7.213, 6.163], [11.246, 2.728, 0.034], [4.201, 4.957, 2.312], [6.693, 4.352, 4.904], [5.719, 10.38, 1.482], [3.068, 0.01, 11.327], [0.611, 12.162, 4.613], [2.739, 0.522, 7.65], [0.15, 0.498, 4.182], [4.299, 5.881, 10.671], [11.417, 9.682, 3.286], [1.665, 3.019, 9.655]], "Se": [[3.44, 12.843, 2.438], [10.454, 13.04, 11.715], [13.141, 1.935, 12.656], [0.066, 8.346, 5.928], [4.46, 12.005, 0.561], [9.107, 0.356, 1.989], [6.818, 4.986, 13.327], [10.262, 6.717, 4.97], [4.863, 9.436, 8.986], [1.442, 5.024, 13.113], [7.81, 1.243, 9.539], [1.61, 3.871, 5.922], [8.844, 11.658, 1.956], [9.966, 9.296, 12.771], [0.507, 8.909, 0.55], [3.631, 2.112, 4.136], [4.736, 1.415, 11.171], [12.956, 6.002, 12.564]]}}, "run_times": ["a learned potential's quench at 0.5 K/ps in LAMMPS, 4 melts to a run, 4 runs (399 to 401 atoms): 7,916 to 8,011 s each on 4 vCPUs (AMD EPYC).", "a learned potential's quench of 6 small cells in LAMMPS (81 atoms): 203 s on 4 vCPUs (AMD EPYC).", "r²SCAN-D3 relaxation, 6 runs (81 atoms): 170 to 583 s each on 16 vCPUs (AMD EPYC, Intel Xeon).", "r²SCAN-D3 single point, 6 runs (81 atoms): 9 to 18 s each on 16 vCPUs (AMD EPYC).", "HSE06 single point, 6 runs (81 atoms): 23 to 73 s each on 16 vCPUs (AMD EPYC, Intel Xeon)."]}